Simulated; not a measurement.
{"series": "Pairs of La on a site of Hf with a defect between the sites in monoclinic HfO2, at the charge +1", "what_changes": "the partner", "about": "These values are gathered from the members' own records, and the series may have further members that aren't given here. A pair of members is compared in the methods that have both. The methods disagree on it if two put it in opposite orders, each by more than any stated margin, and it's otherwise too close to tell if one is within that margin. Signs are counted likewise. A percentage is null where the mean size is within the margin. Agreement between methods doesn't show that they're right.", "quantities": [{"quantity": "the relaxation volume with the Fermi level tied to the conduction band's edge, in Å³", "methods_and_checks": ["Plane-wave PAW DFT, from supercells' stresses, with each method on its own lattice. Against measurements, and as a share of their mean size, HSE06 missed the volumes of 12 dopants in Si, Ge, GaAs and diamond by 20% on average, the pressure shifts of 16 levels in Si, Ge, GaAs and InP by 19%, and the traceless dipoles of 6 defects in Si and diamond by 26%, with every clear sign right. Most of those levels' shifts are largely the band's own. No other host was checked, and so no oxide or nitride."], "members": [{"member": "an interstitial Cu", "HSE06": 20.5, "DD-r²SCAN": 22.0, "r²SCAN": 21.9}, {"member": "an interstitial H", "HSE06": 14.2, "DD-r²SCAN": 13.9, "r²SCAN": 14.1}, {"member": "an interstitial Li", "HSE06": 20.1, "DD-r²SCAN": 20.9, "r²SCAN": 20.3}], "agreement": {"margin": 0.7, "all methods": {"on_each_member's_sign": {"agree": 3, "disagree": 0}, "on_each_pair's_order": {"agree": 2, "disagree": 0, "too_close_to_tell": 1}}, "DD-r²SCAN against HSE06": {"on_each_member's_sign": {"agree": 3, "disagree": 0}, "on_each_pair's_order": {"agree": 2, "disagree": 0, "too_close_to_tell": 1}, "mean_difference": 0.667, "mean_absolute_difference_as_percent_of_the_mean_size": 4.7, "mean_absolute_difference_in_changes_between_members_as_percent_of_their_mean_size": 28.6}, "r²SCAN against HSE06": {"on_each_member's_sign": {"agree": 3, "disagree": 0}, "on_each_pair's_order": {"agree": 2, "disagree": 0, "too_close_to_tell": 1}, "mean_difference": 0.5, "mean_absolute_difference_as_percent_of_the_mean_size": 3.1, "mean_absolute_difference_in_changes_between_members_as_percent_of_their_mean_size": 23.8}}}]}